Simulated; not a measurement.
{"material": "P4₂/mnm NiF₂(100) on P6₃mc BeO(11-20)", "family": "junctions of semiconductors and insulators", "design": {"substrate": "BeO", "film": "NiF2", "fit": 1}, "method": "One abrupt interface between two stoichiometric slabs in vacuum, at 0 K, with the film strained to the substrate. Indices are on the axes of each space group's standard setting. Each crystal was relaxed beforehand in r²SCAN+rVV10 in VASP. The learned potential PET-MAD ranked its faces and endings, and with D3 chose the arrangement, and but for magnetic metals and some other magnets set the film's thinning and inner displacements and each slab's far face, which DFT holds as they are. r²SCAN+rVV10 in our DFT code (PAW, 480 eV, dipole correction) relaxed up to 6 Å on each side of the interface, and the same atoms of each slab alone, for up to three pairs of endings. The values are those of the pair with the highest work of separation less the cost of its two cuts, which is the potential's less what the bare slabs gain in DFT. Band edges are those of the unstrained bulk crystals in HSE06, plus any spin–orbit shift from r²SCAN in VASP, lined up by the atoms' potentials in each slab's middle, and followed to the interface along any field there.", "check_against_measurements": {"summary": "The valence offsets were compared with published measurements on 103 pairs, whatever face was measured, and the conduction offsets on 40, many of them derived from measured gaps. They were 0.91 and 0.93 eV off (root mean square). Half of the valence offsets were within 0.38 eV, but 19 missed by over 1 eV, and the worst by 3.9 eV. Sorted afterwards, those with a face that is said to be made neutral by a partly filled plane, or with a warning of a field, did no better than predicting no change, and those with a gap of over 6 eV were about 1.2 eV off. The work and the dipole are unchecked. About a fifth of the library was added after this comparison: most of its magnets, ordered alloys and semimetals, every crystal of over 24 atoms, and those with Pr, Nd or a noble gas.", "properties": {"valence offset": {"bar": "missed, with a mean error in a change of 0.92 eV, against a bar of 0.35 and 1.76 for predicting no change", "least_change_taken_as_resolved": "0.95 eV"}, "conduction offset": {"bar": "missed, with a mean error in a change of 0.70 eV, against a bar of 0.35 and 1.42 for predicting no change", "least_change_taken_as_resolved": "0.95 eV"}}}, "warnings": ["HSE06 can miss a magnet's gap by over 1 eV. It makes those of iron(III)'s and chromium(III)'s oxides too wide, and those of manganese(II)'s compounds too narrow.", "Nothing tests how far the two crystals would react in time, or whether this interface could be grown. Other faces, endings or oxygen contents can give very different values."], "caution": "Some of these results are doubtful; see the notes after them.", "substrate": {"formula": "BeO", "space_group": "P6_3mc", "lattice_lengths_A": [2.689, 2.689, 4.366], "face": "(11-20)", "cells_in_the_ending": 1, "outer_planes_before_relaxing": "Be₂O₂, Be₂O₂ at 1.3 Å, Be₂O₂ at 2.7 Å", "on_the_relaxed_bare_face": "each element's outermost atom lies at a depth of 0.0 Å for O and 0.2 Å for Be", "hse06_gap_eV": 9.59, "r2scan_rvv10_gap_without_spin_orbit_coupling_eV": 8.51, "spin_orbit_coupling_included": false, "bare_ionisation_energy_eV": 8.56, "bare_electron_affinity_eV": -1.03}, "film": {"formula": "NiF2", "space_group": "P4_2/mnm", "lattice_lengths_A": [4.618, 4.618, 3.058], "face": "(100)", "cells_in_the_ending": 1, "outer_planes_before_relaxing": "F, Ni at 0.9 Å, F at 1.8 Å, F at 2.3 Å", "on_the_relaxed_bare_face": "each element's outermost atom lies at a depth of 0.0 Å for F and 1.0 Å for Ni", "space_group_note": "The group is that without the spins. The cell was relaxed in a magnetic order of lower symmetry.", "note": "The lattice lengths are the unstrained crystal's, and the bare levels the strained film's.", "hse06_gap_eV": 5.99, "r2scan_rvv10_gap_without_spin_orbit_coupling_eV": 3.04, "spin_orbit_coupling_included": false, "bare_ionisation_energy_eV": 9.64, "bare_electron_affinity_eV": 3.65}, "fit": "3 cells of NiF₂(100) on 2 of BeO(11-20), with [010] along [1-100], in 40.7 Å² and 168 atoms; the film is strained by +0.8% and −4.8% in the plane and +1.8% along its normal", "values": {"valence_offset_eV": 0.01, "conduction_offset_eV": -3.6, "work_of_separation_J_per_m2": 1.33, "shortest_distance_across_A": 1.64, "interface_dipole_eV": 1.08, "alignment": "between types I and II, as the two valence edges are nearly level"}, "standard_errors": {}, "definitions": {"valence_offset_eV": "The film's valence edge less the substrate's.", "conduction_offset_eV": "The film's conduction edge less the substrate's.", "work_of_separation_J_per_m2": "The energy to part the interface into two relaxed slabs, with the film still strained.", "shortest_distance_across_A": "The shortest distance between an atom of the substrate and one of the film.", "interface_dipole_eV": "How far joining raises the film's levels against the substrate's, from where a common vacuum level puts them."}, "search": ["the learned potential PET-MAD, with D3's dispersion, relaxed 32 placings, and has a work of separation of 1.24 J/m² for this one", "BeO ends, before relaxing and in one cell of its face, in Be₂O₂, Be₂O₂ at 1.3 Å, Be₂O₂ at 2.7 Å", "NiF₂ ends, before relaxing and in one cell of its face, in F, Ni at 0.9 Å, F at 1.8 Å, F at 2.3 Å", "the potential has no spin, and was given Mg in place of Ni"], "other_endings": [], "bonding": "shortest distance across 1.64 Å (F–Be, the film's atom first); contacts within 1.17 times their covalent radii and 0.7 Å of both atoms' shortest: F–Be 7.4 per nm² at 1.64–1.68 Å, Ni–O 7.4 per nm² at 1.97–2.15 Å", "magnetism": ["bulk NiF₂ is antiferromagnetic, with 1.7 µB on Ni, which came lowest from 7 collinear starts in VASP's r²SCAN before it was relaxed, by 14 meV for each magnetic atom; longer and non-collinear orders weren't tried, and the real crystal's may differ", "in our DFT code's spheres, which differ from VASP's, its magnetic atoms nearest the interface have 1.7 µB on Ni, against 1.7 µB on Ni at the bare face; inside the slab they have 1.7 µB on Ni", "NiF₂'s cells are counted as magnetic ones, and its slab's moments needn't cancel", "with spins started as in the bulk, the joined cell has 0.0 µB, and its parts 0.0"], "moments_of_the_structures_atoms_bohr_magnetons": [-0.0, 0.0, 0.0, 0.0, 0.0, 0.0, -0.0, -0.0, 0.0, -0.0, -0.0, -0.0, 0.0, 0.0, -0.0, 0.0, 0.0, 0.0, -0.0, 0.0, -0.0, -0.0, 0.0, 0.0, 0.0, 0.0, -0.0, -0.0, -0.0, -0.0, 0.0, 0.0, 0.0, 0.0, -0.0, 0.0, -0.0, -0.0, 0.0, 0.0, 0.0, 0.0, 0.0, 0.0, 0.0, 0.0, 0.04, 0.03, 0.0, 0.0, 0.0, -0.0, -0.0, -0.0, 0.0, -0.0, -0.0, 0.0, -0.0, -0.0, -0.0, 0.0, 0.0, 0.0, -0.0, -0.0, 0.0, -0.0, 0.0, 0.0, 0.0, 0.0, 0.0, 0.0, 0.0, 0.0, -0.0, 0.0, 0.0, 0.0, 0.0, 0.0, 0.0, 0.0, -0.0, 0.0, 0.0, 0.0, 0.0, -0.0, 0.0, 0.0, 0.0, -0.0, 0.0, 0.04, -0.1, -1.65, -0.02, 0.03, 1.68, 0.04, -0.04, -1.69, -0.04, 0.04, 1.69, 0.04, -0.04, -1.69, -0.04, 0.04, 1.69, 0.03, -0.04, -1.69, -0.04, 0.04, 1.69, 0.07, -0.1, -1.65, -0.02, 0.03, 1.68, 0.04, -0.04, -1.69, -0.04, 0.04, 1.69, 0.04, -0.04, -1.69, -0.04, 0.04, 1.69, 0.04, -0.04, -1.69, -0.04, 0.02, 1.69, 0.07, -0.1, -1.65, -0.02, 0.03, 1.68, 0.04, -0.04, -1.69, -0.04, 0.04, 1.69, 0.04, -0.04, -1.69, -0.04, 0.04, 1.69, 0.04, -0.04, -1.69, -0.04, 0.04, 1.7, 0.07], "structure": {"cell_A": [[0.0, 4.657, 0.0], [-8.732, 0.0, 0.0], [0.0, 0.0, 48.0]], "symbols": "Be Be O O Be Be O O Be Be O O Be Be O O Be Be O O Be Be O O Be Be O O Be Be O O Be Be O O Be Be O O Be Be O O Be Be O O Be Be O O Be Be O O Be Be O O Be Be O O Be Be O O Be Be O O Be Be O O Be Be O O Be Be O O Be Be O O Be Be O O Be Be O O F Ni F F Ni F F Ni F F Ni F F Ni F F Ni F F Ni F F Ni F F Ni F F Ni F F Ni F F Ni F F Ni F F Ni F F Ni F F Ni F F Ni F F Ni F F Ni F F Ni F F Ni F F Ni F F Ni F F Ni F", "substrate_atoms": 96, "positions_from_the_learned_potential_A": [[-0.11, 0.61, 7.06], [-2.29, 4.05, 7.06], [-1.61, 0.76, 6.88], [-3.79, 3.9, 6.88], [-8.73, 3.09, 8.14], [-2.18, 1.57, 8.14], [-1.65, 3.11, 8.17], [-3.83, 1.55, 8.17], [-0.0, 0.77, 9.54], [-2.19, 3.89, 9.54], [-1.65, 0.78, 9.53], [-3.83, 3.88, 9.53], [-0.0, 3.1, 10.87], [-2.18, 1.55, 10.87], [-1.65, 3.1, 10.87], [-3.83, 1.55, 10.87], [-0.0, 0.78, 12.21], [-2.18, 3.88, 12.21], [-1.65, 0.78, 12.21], [-3.83, 3.88, 12.21], [-0.0, 3.1, 13.56], [-2.18, 1.55, 13.56], [-1.65, 3.1, 13.56], [-3.83, 1.55, 13.56], [-0.0, 0.78, 14.9], [-2.18, 3.88, 14.9], [-1.65, 0.78, 14.9], [-3.83, 3.88, 14.9], [-0.0, 3.1, 16.24], [-2.18, 1.55, 16.24], [-1.65, 3.1, 16.24], [-3.83, 1.55, 16.24], [-8.73, 0.78, 17.6], [-2.19, 3.88, 17.58], [-1.65, 0.77, 17.57], [-3.83, 3.88, 17.58], [-8.72, 3.12, 18.93], [-2.18, 1.55, 18.87], [-1.65, 3.09, 18.91], [-3.82, 1.55, 18.94], [-8.71, 0.8, 20.34], [-2.2, 3.87, 20.25], [-1.65, 0.74, 20.26], [-3.83, 3.89, 20.26], [-0.03, 3.1, 21.56], [-2.36, 1.67, 21.25], [-1.66, 2.99, 21.53], [-3.83, 1.57, 21.66], [-4.47, 0.61, 7.06], [-6.66, 4.05, 7.06], [-5.98, 0.76, 6.88], [-8.16, 3.9, 6.88], [-4.36, 3.09, 8.14], [-6.55, 1.57, 8.14], [-6.01, 3.11, 8.17], [-8.19, 1.55, 8.17], [-4.37, 0.77, 9.54], [-6.55, 3.89, 9.54], [-6.02, 0.78, 9.53], [-8.2, 3.88, 9.53], [-4.37, 3.1, 10.87], [-6.55, 1.55, 10.87], [-6.02, 3.1, 10.87], [-8.2, 1.55, 10.87], [-4.37, 0.78, 12.21], [-6.55, 3.88, 12.21], [-6.02, 0.78, 12.21], [-8.2, 3.88, 12.21], [-4.37, 3.1, 13.56], [-6.55, 1.55, 13.56], [-6.02, 3.1, 13.56], [-8.2, 1.55, 13.56], [-4.37, 0.78, 14.9], [-6.55, 3.88, 14.9], [-6.02, 0.78, 14.9], [-8.2, 3.88, 14.9], [-4.37, 3.1, 16.24], [-6.55, 1.55, 16.24], [-6.02, 3.1, 16.24], [-8.2, 1.55, 16.24], [-4.37, 0.77, 17.59], [-6.55, 3.88, 17.58], [-6.02, 0.77, 17.57], [-8.2, 3.89, 17.59], [-4.38, 3.11, 18.92], [-6.55, 1.55, 18.9], [-6.02, 3.09, 18.9], [-8.2, 1.56, 18.94], [-4.4, 0.76, 20.3], [-6.54, 3.85, 20.3], [-6.02, 0.75, 20.21], [-8.2, 3.91, 20.29], [-4.42, 3.1, 21.58], [-6.58, 1.6, 21.47], [-5.96, 3.02, 21.51], [-8.17, 1.64, 21.65], [-1.87, 2.66, 41.12], [-3.33, 3.26, 40.1], [-1.87, 4.34, 39.25], [-3.33, 1.95, 38.65], [-1.88, 0.98, 37.76], [-3.33, 0.03, 36.86], [-1.87, 2.36, 36.35], [-3.33, 3.3, 35.44], [-1.87, 4.24, 34.5], [-3.33, 1.91, 34.02], [-1.87, 0.98, 33.09], [-3.33, 0.04, 32.15], [-1.87, 2.38, 31.67], [-3.33, 3.3, 30.74], [-1.87, 4.24, 29.8], [-3.33, 1.91, 29.32], [-1.87, 0.98, 28.39], [-3.32, 0.03, 27.49], [-1.87, 2.35, 26.97], [-3.35, 3.3, 26.1], [-1.89, 4.2, 25.12], [-3.22, 2.03, 24.5], [-1.91, 3.2, 23.48], [-3.74, 3.91, 22.87], [-4.79, 2.66, 41.12], [-6.24, 3.26, 40.1], [-4.79, 4.34, 39.25], [-6.24, 1.95, 38.65], [-4.79, 0.98, 37.76], [-6.24, 0.03, 36.86], [-4.78, 2.36, 36.35], [-6.24, 3.3, 35.44], [-4.78, 4.24, 34.5], [-6.24, 1.91, 34.02], [-4.78, 0.98, 33.09], [-6.24, 0.04, 32.15], [-4.79, 2.38, 31.67], [-6.24, 3.3, 30.74], [-4.78, 4.24, 29.8], [-6.24, 1.91, 29.32], [-4.78, 0.98, 28.39], [-6.24, 0.01, 27.5], [-4.79, 2.35, 26.96], [-6.24, 3.33, 26.02], [-4.76, 4.34, 25.2], [-6.25, 2.02, 24.59], [-4.58, 0.93, 23.65], [-6.2, 0.6, 22.71], [-7.7, 2.66, 41.12], [-0.42, 3.26, 40.1], [-7.7, 4.34, 39.25], [-0.42, 1.95, 38.65], [-7.7, 0.98, 37.76], [-0.42, 0.03, 36.86], [-7.7, 2.36, 36.35], [-0.42, 3.3, 35.44], [-7.7, 4.24, 34.5], [-0.42, 1.91, 34.02], [-7.7, 0.98, 33.09], [-0.42, 0.04, 32.15], [-7.7, 2.38, 31.67], [-0.42, 3.3, 30.74], [-7.7, 4.24, 29.8], [-0.42, 1.91, 29.32], [-7.7, 0.98, 28.39], [-0.43, 0.03, 27.48], [-7.69, 2.35, 26.95], [-0.4, 3.3, 26.08], [-7.71, 4.35, 25.22], [-0.52, 2.05, 24.47], [-7.84, 0.96, 23.68], [-0.03, 4.01, 22.93]], "relaxed_positions_A": [[-0.11, 0.61, 7.06], [-2.29, 4.05, 7.06], [-1.61, 0.76, 6.88], [-3.79, 3.9, 6.88], [-8.73, 3.09, 8.14], [-2.18, 1.57, 8.14], [-1.65, 3.11, 8.17], [-3.83, 1.55, 8.17], [-0.0, 0.77, 9.54], [-2.19, 3.89, 9.54], [-1.65, 0.78, 9.53], [-3.83, 3.88, 9.53], [-0.0, 3.1, 10.87], [-2.18, 1.55, 10.87], [-1.65, 3.1, 10.87], [-3.83, 1.55, 10.87], [-0.0, 0.78, 12.21], [-2.18, 3.88, 12.21], [-1.65, 0.78, 12.21], [-3.83, 3.88, 12.21], [-0.0, 3.1, 13.56], [-2.18, 1.55, 13.56], [-1.65, 3.1, 13.56], [-3.83, 1.55, 13.56], [-0.0, 0.78, 14.9], [-2.18, 3.88, 14.9], [-1.65, 0.78, 14.9], [-3.83, 3.88, 14.9], [-0.0, 3.1, 16.24], [-2.18, 1.55, 16.24], [-1.65, 3.1, 16.24], [-3.83, 1.55, 16.24], [-8.73, 0.78, 17.6], [-2.19, 3.87, 17.58], [-1.65, 0.77, 17.58], [-3.83, 3.88, 17.59], [-8.72, 3.11, 18.94], [-2.18, 1.54, 18.89], [-1.65, 3.09, 18.93], [-3.82, 1.55, 18.95], [-8.71, 0.79, 20.35], [-2.21, 3.86, 20.27], [-1.65, 0.72, 20.29], [-3.83, 3.88, 20.27], [-0.02, 3.1, 21.58], [-2.35, 1.62, 21.33], [-1.65, 2.96, 21.54], [-3.84, 1.57, 21.66], [-4.47, 0.61, 7.06], [-6.66, 4.05, 7.06], [-5.98, 0.76, 6.88], [-8.16, 3.9, 6.88], [-4.36, 3.09, 8.14], [-6.55, 1.57, 8.14], [-6.01, 3.11, 8.17], [-8.19, 1.55, 8.17], [-4.37, 0.77, 9.54], [-6.55, 3.89, 9.54], [-6.02, 0.78, 9.53], [-8.2, 3.88, 9.53], [-4.37, 3.1, 10.87], [-6.55, 1.55, 10.87], [-6.02, 3.1, 10.87], [-8.2, 1.55, 10.87], [-4.37, 0.78, 12.21], [-6.55, 3.88, 12.21], [-6.02, 0.78, 12.21], [-8.2, 3.88, 12.21], [-4.37, 3.1, 13.56], [-6.55, 1.55, 13.56], [-6.02, 3.1, 13.56], [-8.2, 1.55, 13.56], [-4.37, 0.78, 14.9], [-6.55, 3.88, 14.9], [-6.02, 0.78, 14.9], [-8.2, 3.88, 14.9], [-4.37, 3.1, 16.24], [-6.55, 1.55, 16.24], [-6.02, 3.1, 16.24], [-8.2, 1.55, 16.24], [-4.37, 0.77, 17.59], [-6.55, 3.87, 17.58], [-6.02, 0.77, 17.57], [-8.2, 3.88, 17.59], [-4.38, 3.1, 18.93], [-6.55, 1.54, 18.91], [-6.02, 3.09, 18.9], [-8.21, 1.55, 18.96], [-4.41, 0.76, 20.3], [-6.53, 3.84, 20.3], [-6.02, 0.73, 20.21], [-8.2, 3.9, 20.3], [-4.42, 3.1, 21.59], [-6.56, 1.59, 21.48], [-5.95, 3.0, 21.51], [-8.16, 1.64, 21.67], [-1.88, 2.68, 41.18], [-3.33, 3.27, 40.16], [-1.88, 4.36, 39.31], [-3.34, 1.97, 38.71], [-1.88, 1.0, 37.82], [-3.34, 0.04, 36.92], [-1.88, 2.38, 36.41], [-3.33, 3.32, 35.5], [-1.88, 4.25, 34.56], [-3.33, 1.92, 34.08], [-1.88, 0.99, 33.15], [-3.33, 0.06, 32.21], [-1.88, 2.39, 31.73], [-3.33, 3.32, 30.8], [-1.88, 4.25, 29.86], [-3.33, 1.92, 29.38], [-1.88, 0.99, 28.44], [-3.33, 0.01, 27.53], [-1.88, 2.34, 26.99], [-3.36, 3.32, 26.1], [-1.89, 4.26, 25.15], [-3.19, 2.04, 24.5], [-1.89, 3.23, 23.48], [-3.73, 3.93, 22.87], [-4.79, 2.68, 41.18], [-6.25, 3.27, 40.16], [-4.79, 4.36, 39.31], [-6.25, 1.97, 38.71], [-4.79, 1.0, 37.82], [-6.25, 0.04, 36.92], [-4.79, 2.38, 36.41], [-6.24, 3.32, 35.5], [-4.79, 4.25, 34.56], [-6.24, 1.92, 34.08], [-4.79, 0.99, 33.15], [-6.24, 0.06, 32.21], [-4.79, 2.39, 31.73], [-6.24, 3.32, 30.8], [-4.79, 4.25, 29.86], [-6.24, 1.92, 29.38], [-4.79, 0.99, 28.44], [-6.24, 0.0, 27.54], [-4.81, 2.33, 26.96], [-6.24, 3.36, 26.02], [-4.77, 4.43, 25.21], [-6.23, 2.12, 24.5], [-4.56, 0.98, 23.6], [-6.2, 0.52, 22.7], [-7.7, 2.68, 41.18], [-0.42, 3.27, 40.16], [-7.7, 4.36, 39.31], [-0.43, 1.97, 38.71], [-7.7, 1.0, 37.82], [-0.42, 0.04, 36.92], [-7.7, 2.38, 36.41], [-0.42, 3.32, 35.5], [-7.7, 4.25, 34.56], [-0.42, 1.92, 34.08], [-7.7, 0.99, 33.15], [-0.42, 0.06, 32.21], [-7.7, 2.39, 31.73], [-0.42, 3.32, 30.8], [-7.7, 4.25, 29.86], [-0.42, 1.92, 29.38], [-7.7, 0.99, 28.44], [-0.43, 0.01, 27.54], [-7.68, 2.33, 26.96], [-0.4, 3.32, 26.09], [-7.71, 4.44, 25.24], [-0.54, 2.07, 24.48], [-7.83, 1.02, 23.65], [-0.06, 4.06, 22.91]], "largest_force_eV_per_A": 0.048}, "notes_on_the_results": {"warnings": ["The joined cell has rearranged, moving an atom of Ni in NiF₂ by 2.4 Å, and another search could end elsewhere."]}, "run_times": ["structure search with the learned potential PET-MAD and D3 (168 atoms): 414 s on 16 vCPUs (Intel Xeon).", "r²SCAN+rVV10 potentials and edges of a bulk crystal in our DFT code, 2 runs (4 to 6 atoms): 3 to 6 s each on 16 vCPUs (AMD EPYC).", "HSE06 band edges of a bulk crystal in our DFT code, 2 runs (4 to 6 atoms): 4 to 16 s each on 16 vCPUs (AMD EPYC, Intel Xeon).", "r²SCAN+rVV10 relaxation of a slab in our DFT code, 3 runs (72 to 168 atoms): 68 to 1,228 s each on 16 vCPUs (Intel Xeon).", "r²SCAN+rVV10 single point of a slab in our DFT code (168 atoms): 343 s on 60 vCPUs (Intel Xeon).", "r²SCAN+rVV10 single point of a slab in our DFT code, 2 runs (72 to 96 atoms): 97 to 492 s each on 16 vCPUs (Intel Xeon)."]}